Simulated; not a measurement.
{"formula": "Ti2NbIn", "space_group": "Cmcm", "property": "orbital make-up of the electronic states", "method": {"name": "r²SCAN, with Löwdin's projections of the states", "program": "our DFT code", "known_error": "In our tests on 61 crystals, our DFT code and VASP agreed within 0.05 eV on a centre and 1 point on a share nine times in ten, but another choice of orbitals often changes a share by 10 to 60% of itself, and typically moves a centre by 0.1 eV, or by 0.3 for an early metal's d and 0.7 for a metal's p."}, "notes": ["Our DFT code projects the states on free atoms' orbitals, made orthogonal by Löwdin's method, and our own script averages over energy, so counts and shares are approximate.", "A shell's centre is the mean energy of the middle 80% of its filled states, over all its element's atoms, and its marks are the means around their 10% and 90% points. Its count includes its share of the bonds, so a formally empty shell has one too.", "Energies are from the Fermi level, and states are counted down to −17 eV. A shell may have gaps between its marks, so its centre is a mean and needn't be a level. Weight in a distant band can pull a mark far out, and the centre too.", "Densities of states are of both spins, and are converged to about 5%, except beside narrow peaks and in dips. Those at the Fermi level are averaged over about 0.1 eV, so beside a steep edge they take in its tail.", "The rest of the states lies in shells that aren't named, such as most elements' outer s, or in no orbital, as between the atoms. Most metals' empty p shells aren't projected on, so their neighbours' counts and shares take in part of that weight.", "These states are calculated without spin–orbit coupling, which would split In 5p."], "structure": {"cell": {"a": 6.246, "b": 9.726, "c": 4.766}, "sites": [["Ti", "8g", 0.2508, 0.0987, 0.25], ["Nb", "4c", 0, 0.8672, 0.25], ["In", "4c", 0, 0.3425, 0.25]], "relaxed_in": "r²SCAN", "starting_structure": "a guess, made by putting other elements into another crystal's structure, and relaxing or resizing it with learned potentials"}, "values": {"filled_shells": {"Ti 3d": {"electrons_per_atom": 2.8, "centre_eV": -1.2, "lower_mark_eV": -3.2, "upper_mark_eV": -0.2}, "Nb 4d": {"electrons_per_atom": 4.5, "centre_eV": -1.35, "lower_mark_eV": -3.3, "upper_mark_eV": -0.4}, "In 5s": {"electrons_per_atom": 1.2, "centre_eV": -6.2, "lower_mark_eV": -7.5, "upper_mark_eV": -3.3}, "In 5p": {"electrons_per_atom": 2.6, "centre_eV": -2.31, "lower_mark_eV": -4.4, "upper_mark_eV": -0.7}}, "states_at_the_fermi_level_per_eV_per_atom": 0.97, "mean_states_per_eV_per_atom_in_ranges_from_the_fermi_level": {"−1.5 to 0 eV": 1.29, "−0.3 to 0 eV": 1.0, "0 to 0.3 eV": 0.89, "0 to 1.5 eV": 0.84}, "shares_at_the_fermi_level_percent": {"Ti 3d": 65, "Nb 4d": 20, "In 5p": 9, "the rest": 6}, "states_at_the_fermi_level_per_eV_per_atom_of_its_element": {"Ti 3d": 1.25, "Nb 4d": 0.78, "In 5s": 0.012, "In 5p": 0.34}}, "ground_state": {"method": "r²SCAN", "program": "our DFT code", "energy_above_hull_meV_per_atom": 0, "magnetic_order": "none"}, "notes_on_the_results": {"notes": ["Within 1.5 eV of the Fermi level the density of states, per eV and atom and averaged over about 0.1 eV, is highest (2.16) at −0.80 eV. It stays above half of that from −1.33 to −0.28 eV. Within 1.5 eV of the Fermi level it is lowest (0.57) at +1.05 eV."]}, "run_times": {"this_property": ["Our DFT code, r²SCAN single point with density of states (8 atoms, 392 k-points, 2,366-point k-mesh for the density of states): 26 s on 16 vCPUs (Intel Xeon)."]}}